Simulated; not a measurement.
{"subject": "Diffusion of the Si vacancy along the coincidence interface of B20 CoSi(001) with TiN(001)", "series": ["Vacancies, alone or with a guest, diffusing along the coincidence interface of B20 CoSi(001) with TiN(001), in which the moving element changes", "Diffusion of the Si vacancy along interfaces of CoSi (B20), in which the liner or cap changes"], "method": "Plane-wave PAW r²SCAN, at a cutoff of 510 eV, with no spin–orbit coupling, zero-point energy, tunnelling or entropy. The periodic cell has 168 sites and one defect, 8.8 Å from its images. Its size is fixed, as are the atoms at its second interface, 13.8 Å away through the CoSi and 9.1 Å on the other side. The perfect crystal's cell has 128 sites, and meshes that are about as dense. A learned potential proposed the defect's forms and the hops between them, some of several atoms at once, from 4.5 Å into the CoSi, where heights are negative, to 1.0 Å beyond the interface. An optimiser of ours then relaxed on r²SCAN's forces the forms that might be lowest, and the forms and saddles of the lowest routes, aiming at 0.03 eV/Å, on 5 k-points and with a Gaussian smearing of 0.25 eV. Those runs had no spin. Hops in which atoms pass from site to site in a ring round the cell, or that take an antisite about half its width from the rest of the defect, were left out. Each relaxed hop was traced from end to end, in steps that move no atom by more than about 1 Å, so a short one may have no points but its ends and its top. No frequencies were calculated. Each energy is a single point on 33 k-points, with a search for lower electronic states, extrapolated from a smearing of 0.15 eV. There the program solves a few k-points and interpolates to the rest, and the search's trials take a coarser mesh. The other methods are such single points on r²SCAN's deciding structures, on 33 k-points, scaled to their own volume of CoSi: PBEsol (480 eV, lengths × 1.0007) and RPBE (480 eV, lengths × 1.0174). Lengths, charges and moments are r²SCAN's. A route is a chain of hops that carries the defect on without end, at least partly along the named direction, and its migration barrier is its highest point over that defect's lowest form. Either element could hop into the vacancy, making antisites near it (up to three in the search's starts), so the defect is any such group that lacks one Si atom, and it travels whole. Routes that need a second vacancy are left out. The clean interface has the crystal's composition, and a strongly bound defect may mean that a real one doesn't. Each migration barrier counts from the lowest state in its own cell, so where the interface binds the mover it can have a higher one than the crystal and still carry more.", "known_errors": "In random cases without a gap, a second search, twice as hard and on another potential, changed the easiest direction's value by 0.03 eV on average (2% of the mean value), and by over 0.1 eV in 4 of 32, and the other direction's by 0.02 eV on average (1% of the mean value), and by over 0.1 eV in 3 of 32. In tests, mostly of metals' grain boundaries, a new search in a cell of about twice the area changed the easiest direction's value by 0.15 eV on average (8% of the mean value), and by over 0.1 eV in 7 of 12, and the other direction's by 0.13 eV on average (6% of the mean value), and by over 0.1 eV in 3 of 11. One ordered boundary or interface at 0 K isn't a real one, which is more disordered and has many routes. ", "lab_check": "This sort missed its lab check, of activation energies along wires' interfaces. Differences between liners or caps were off by 0.39 eV, or 128% of their measured size. Real liners and caps are often amorphous, and ours are crystals.", "clean_interface": {"method": "r²SCAN", "surface_cells_of_wire_and_partner": [4, 9], "angle_between_their_shortest_lattice_vectors_deg": 0.0, "wire_strain_percent": 0, "partner_principal_strains_percent": [-2.4, -2.4], "wire_thickness_A": 13.8, "partner_thickness_A": 9.1, "wire_atoms_in_a_full_layer": 16, "wire_atoms_added_at_the_interface": 0, "wires_outer_layers": [{"atoms": 16, "spacing_from_the_partners_first_layer_A": 2.68}], "pairs_across_the_interface": {"Co-N": {"shortest_A": 2.12, "within_2.36_A": {"pairs_per_nm2": 2.6, "mean_A": 2.17}}, "Co-Ti": {"shortest_A": 2.52, "within_3.43_A": {"pairs_per_nm2": 20.8, "mean_A": 2.92}}, "Si-N": {"shortest_A": 2.31}, "Si-Ti": {"shortest_A": 2.54, "within_3.25_A": {"pairs_per_nm2": 14.3, "mean_A": 2.78}}}, "work_of_separation_J_m2": 1.19, "work_of_parting_one_layer_within_the_wire_J_m2": 2.92, "doubts": ["Some of these results are doubtful; see the notes after them."], "found_by": "learned potentials' searches over translations and the number of the wire's formula units, with the lowest forms relaxed in r²SCAN. The orientation and termination were chosen, and the interface was kept sharp.", "notes_on_the_results": {"doubts": ["It has an electronic state 0.11 eV a cell below the one in which it was relaxed."]}}, "doubts": ["Some of these results are doubtful; see the notes after them."], "in_the_perfect_crystal": [{"defect": "the Si vacancy", "searched": {"PET-MAD": {"starts": 277, "forms": 213, "paths": 27}, "r²SCAN": {"forms": 8, "paths": 1}}, "forms": [{"form": "A", "emptiest_Si_site_before_it_was_emptied": {"neighbours_A": {"Co": [2.29, 2.31, 2.31, 2.31, 2.4, 2.4, 2.4], "Si": [2.71, 2.71, 2.71, 2.71, 2.71, 2.71]}, "next_atom_beyond_those_A": 3.59, "Voronoi_volume_A3": 10.6}, "nearest_atom_to_that_site_now_A": 2.31, "over_the_lowest_form_eV": {"r²SCAN": 0.0}}, {"form": "B", "antisites": ["Co on Si, 2.3 Å from the empty site"], "element_of_the_empty_site": "Co", "emptiest_Co_site_before_it_was_emptied": {"neighbours_A": {"Si": [2.29, 2.31, 2.31, 2.31, 2.4, 2.4, 2.4], "Co": [2.7, 2.7, 2.7, 2.7, 2.7, 2.7]}, "next_atom_beyond_those_A": 3.59, "Voronoi_volume_A3": 10.5}, "nearest_atom_to_that_site_now_A": 2.1, "over_the_lowest_form_eV": {"r²SCAN": 0.57}}, {"form": "C", "antisites": ["Co on Si, 2.4 Å from the empty site"], "element_of_the_empty_site": "Co", "emptiest_Co_site_before_it_was_emptied": {"neighbours_A": {"Si": [2.29, 2.31, 2.31, 2.31, 2.4, 2.4, 2.4], "Co": [2.7, 2.7, 2.7, 2.7, 2.7, 2.7]}, "next_atom_beyond_those_A": 3.59, "Voronoi_volume_A3": 10.5}, "nearest_atom_to_that_site_now_A": 2.12, "over_the_lowest_form_eV": {"r²SCAN": 0.61}}, {"form": "D", "antisites": ["Co on Si, 3.6 Å from the empty site"], "element_of_the_empty_site": "Co", "emptiest_Co_site_before_it_was_emptied": {"neighbours_A": {"Si": [2.29, 2.31, 2.31, 2.31, 2.4, 2.4, 2.4], "Co": [2.7, 2.7, 2.7, 2.7, 2.7, 2.7]}, "next_atom_beyond_those_A": 3.59, "Voronoi_volume_A3": 10.5}, "nearest_atom_to_that_site_now_A": 2.19, "over_the_lowest_form_eV": {"r²SCAN": 0.73}}, {"form": "E", "antisites": ["Co on Si, 4.2 Å from the empty site"], "element_of_the_empty_site": "Co", "emptiest_Co_site_before_it_was_emptied": {"neighbours_A": {"Si": [2.29, 2.31, 2.31, 2.31, 2.4, 2.4, 2.4], "Co": [2.7, 2.7, 2.7, 2.7, 2.7, 2.7]}, "next_atom_beyond_those_A": 3.59, "Voronoi_volume_A3": 10.5}, "nearest_atom_to_that_site_now_A": 2.18, "over_the_lowest_form_eV": {"r²SCAN": 0.76}}, {"form": "F", "antisites": ["Co on Si, 4.5 Å from the empty site"], "element_of_the_empty_site": "Co", "emptiest_Co_site_before_it_was_emptied": {"neighbours_A": {"Si": [2.29, 2.31, 2.31, 2.31, 2.4, 2.4, 2.4], "Co": [2.7, 2.7, 2.7, 2.7, 2.7, 2.7]}, "next_atom_beyond_those_A": 3.59, "Voronoi_volume_A3": 10.5}, "nearest_atom_to_that_site_now_A": 2.2, "over_the_lowest_form_eV": {"r²SCAN": 0.79}}, {"form": "G", "antisites": ["Co on Si, 4.1 Å from the empty site"], "element_of_the_empty_site": "Co", "emptiest_Co_site_before_it_was_emptied": {"neighbours_A": {"Si": [2.29, 2.31, 2.31, 2.31, 2.4, 2.4, 2.4], "Co": [2.7, 2.7, 2.7, 2.7, 2.7, 2.7]}, "next_atom_beyond_those_A": 3.59, "Voronoi_volume_A3": 10.5}, "nearest_atom_to_that_site_now_A": 2.24, "over_the_lowest_form_eV": {"r²SCAN": 0.83}}], "main_hops": [{"hop": 1, "between_forms": ["A", "A"], "atoms_that_move_A": [["Si", 2.51]], "Si_at_the_top": {"neighbours_A": {"Co": [2.1, 2.17, 2.21, 2.4, 2.45], "Si": [2.28]}, "next_atom_beyond_those_A": 2.88, "Voronoi_volume_A3": 12.8, "Bader_charge_e": 0.69, "moment_muB": 0.0}, "top_over_its_two_ends_eV": {"r²SCAN": [1.07, 1.07]}, "top_over_the_lowest_form_eV": {"r²SCAN": 1.07}}], "lowest_route_in_any_direction": {"hops_in_a_repeat": 2, "repeat_A": 4.38, "highest_hop": 1, "migration_barrier_eV": {"r²SCAN": 1.07, "PBEsol": 1.03, "RPBE": 0.92}}}], "at_the_interface": [{"defect": "the Si vacancy", "searched": {"PET-MAD": {"starts": 798, "forms": 269, "paths": 407}, "r²SCAN": {"forms": 9, "paths": 7, "further_tops_looked_at": 14}}, "forms": [{"form": "A", "emptiest_Si_site_before_it_was_emptied": {"height_A": -1.3, "neighbours_A": {"Co": [2.27, 2.3, 2.32, 2.37, 2.38], "Ti": [2.54], "Si": [2.54, 2.61, 2.66]}, "next_atom_beyond_those_A": 2.89, "Voronoi_volume_A3": 11.7}, "nearest_atom_to_that_site_now_A": 2.14, "host_atoms_well_off_their_sites": 1, "over_the_lowest_form_eV": {"r²SCAN": 0.0}}, {"form": "B", "emptiest_Si_site_before_it_was_emptied": {"height_A": -1.3, "neighbours_A": {"Co": [2.27, 2.3, 2.32, 2.37, 2.38], "Ti": [2.54], "Si": [2.54, 2.61, 2.66]}, "next_atom_beyond_those_A": 2.89, "Voronoi_volume_A3": 11.7}, "nearest_atom_to_that_site_now_A": 2.14, "over_the_lowest_form_eV": {"r²SCAN": 0.21}}, {"form": "C", "emptiest_Si_site_before_it_was_emptied": {"height_A": -1.34, "neighbours_A": {"Co": [2.21, 2.27, 2.31, 2.33, 2.38], "Si": [2.52, 2.56, 2.62], "Ti": [2.57]}, "next_atom_beyond_those_A": 3.2, "Voronoi_volume_A3": 11.8}, "nearest_atom_to_that_site_now_A": 1.61, "host_atoms_well_off_their_sites": 1, "over_the_lowest_form_eV": {"r²SCAN": 0.27}}, {"form": "D", "emptiest_Si_site_before_it_was_emptied": {"height_A": -1.34, "neighbours_A": {"Co": [2.21, 2.27, 2.31, 2.33, 2.38], "Si": [2.52, 2.56, 2.62], "Ti": [2.57]}, "next_atom_beyond_those_A": 3.2, "Voronoi_volume_A3": 11.8}, "nearest_atom_to_that_site_now_A": 1.61, "host_atoms_well_off_their_sites": 1, "over_the_lowest_form_eV": {"r²SCAN": 0.29}}, {"form": "E", "emptiest_Si_site_before_it_was_emptied": {"height_A": -1.11, "neighbours_A": {"Co": [2.29, 2.32, 2.43, 2.47, 2.49], "Si": [2.64, 2.65, 2.69], "Ti": [2.69, 2.72], "N": [2.84, 2.92]}, "next_atom_beyond_those_A": 3.58, "Voronoi_volume_A3": 12.3}, "nearest_atom_to_that_site_now_A": 2.26, "over_the_lowest_form_eV": {"r²SCAN": 0.44}}, {"form": "F", "emptiest_Si_site_before_it_was_emptied": {"height_A": -1.92, "neighbours_A": {"Co": [2.3, 2.31, 2.32, 2.33, 2.38, 2.45], "Si": [2.66, 2.71, 2.72, 2.74, 2.75], "Ti": [2.71]}, "next_atom_beyond_those_A": 3.51, "Voronoi_volume_A3": 11.4}, "nearest_atom_to_that_site_now_A": 2.27, "over_the_lowest_form_eV": {"r²SCAN": 0.81}}, {"form": "G", "emptiest_Si_site_before_it_was_emptied": {"height_A": -1.76, "neighbours_A": {"Co": [2.27, 2.36, 2.36, 2.38, 2.39, 2.6], "Si": [2.52, 2.69, 2.82, 2.82, 2.85]}, "next_atom_beyond_those_A": 3.12, "Voronoi_volume_A3": 12.4}, "nearest_atom_to_that_site_now_A": 2.33, "over_the_lowest_form_eV": {"r²SCAN": 0.84}}, {"form": "H", "emptiest_Si_site_before_it_was_emptied": {"height_A": -3.37, "neighbours_A": {"Co": [2.25, 2.29, 2.3, 2.31, 2.35, 2.41, 2.43], "Si": [2.61, 2.66, 2.71, 2.74, 2.77, 2.85]}, "next_atom_beyond_those_A": 3.57, "Voronoi_volume_A3": 10.4}, "nearest_atom_to_that_site_now_A": 2.27, "over_the_lowest_form_eV": {"r²SCAN": 0.91}}, {"form": "I", "emptiest_Si_site_before_it_was_emptied": {"height_A": -1.78, "neighbours_A": {"Co": [2.28, 2.31, 2.39, 2.39, 2.46, 2.56], "Si": [2.62, 2.64, 2.79, 2.82, 2.85]}, "next_atom_beyond_those_A": 3.19, "Voronoi_volume_A3": 12.5}, "nearest_atom_to_that_site_now_A": 2.37, "over_the_lowest_form_eV": {"r²SCAN": 0.98}}], "main_hops": [{"hop": 1, "between_forms": ["E", "G"], "atoms_that_move_A": [["Si", 2.52]], "Si_at_the_top": {"height_A": -1.24, "neighbours_A": {"Co": [2.18, 2.19, 2.19]}, "next_atom_beyond_those_A": 2.62, "Voronoi_volume_A3": 15.7, "Bader_charge_e": 0.4, "moment_muB": -0.01}, "top_over_its_two_ends_eV": {"r²SCAN": [0.92, 0.52]}, "top_over_the_lowest_form_eV": {"r²SCAN": 1.36}}, {"hop": 2, "between_forms": ["G", "H"], "atoms_that_move_A": [["Si", 2.54]], "Si_at_the_top": {"height_A": -2.67, "neighbours_A": {"Co": [2.2, 2.24, 2.25, 2.27], "Si": [2.34]}, "next_atom_beyond_those_A": 2.58, "Voronoi_volume_A3": 13.5, "Bader_charge_e": 0.5, "moment_muB": -0.02}, "top_over_its_two_ends_eV": {"r²SCAN": [0.61, 0.54]}, "top_over_the_lowest_form_eV": {"r²SCAN": 1.45}}, {"hop": 3, "between_forms": ["F", "A"], "atoms_that_move_A": [["Si", 2.54]], "Si_at_the_top": {"height_A": -1.28, "neighbours_A": {"Co": [2.13, 2.14, 2.2]}, "next_atom_beyond_those_A": 2.69, "Voronoi_volume_A3": 14.2, "Bader_charge_e": 0.35, "moment_muB": -0.01}, "top_over_its_two_ends_eV": {"r²SCAN": [0.72, 1.53]}, "top_over_the_lowest_form_eV": {"r²SCAN": 1.53}}, {"hop": 4, "between_forms": ["F", "E"], "atoms_that_move_A": [["Si", 2.6], ["Si", 2.42]], "Si_at_the_top": {"height_A": -2.49, "neighbours_A": {"Co": [2.15, 2.23, 2.23, 2.37, 2.47], "Si": [2.34]}, "next_atom_beyond_those_A": 2.86, "Voronoi_volume_A3": 13.5, "Bader_charge_e": 0.54, "moment_muB": -0.03}, "top_over_its_two_ends_eV": {"r²SCAN": [0.77, 1.14]}, "top_over_the_lowest_form_eV": {"r²SCAN": 1.58}}], "lowest_route_along_[100]": {"hops_in_a_repeat": 5, "repeat_A": {"[100]": 8.76, "[010]": 8.76}, "highest_hop": 4, "migration_barrier_eV": {"r²SCAN": 1.58, "PBEsol": 1.64, "RPBE": 1.39}}, "lowest_route_along_[010]": {"hops_in_a_repeat": 5, "repeat_A": {"[100]": 8.76, "[010]": 8.76}, "highest_hop": 4, "migration_barrier_eV": {"r²SCAN": 1.58, "PBEsol": 1.39, "RPBE": 1.32}}}], "result": {"in the perfect crystal": {"migration_barrier_eV": {"r²SCAN": 1.07, "PBEsol": 1.03, "RPBE": 0.92}}, "along [100]": {"migration_barrier_eV": {"r²SCAN": 1.58, "PBEsol": 1.64, "RPBE": 1.39}}, "along [010]": {"migration_barrier_eV": {"r²SCAN": 1.58, "PBEsol": 1.39, "RPBE": 1.32}}, "segregation_energy_eV_negative_if_bound": {"r²SCAN": -1.17, "PBEsol": -1.44, "RPBE": -1.07}, "easiest_top_over_the_lowest_state_in_the_perfect_crystal_eV": {"r²SCAN": 0.41, "PBEsol": -0.04, "RPBE": 0.25}, "easiest_direction_less_the_perfect_crystal_eV": {"r²SCAN": 0.5, "PBEsol": 0.36, "RPBE": 0.4}, "agreement": "The methods agree on the sign. In r²SCAN, PBEsol and RPBE the migration barrier is higher along the interface. They span 0.14 eV, or 28% of the largest.", "with_the_segregation_energy_counted": {"about": "That difference plus the segregation energy is the change in the activation energy of the flux that this defect carries, while it's dilute and in equilibrium with the perfect crystal. A strongly bound one soon fills its sites, and then gains less. Another defect may carry more.", "easiest_direction_less_the_perfect_crystal_eV": {"r²SCAN": -0.66, "PBEsol": -1.08, "RPBE": -0.67}, "agreement": "The methods agree on the sign. In r²SCAN, PBEsol and RPBE that flux has a lower activation energy along the interface. They span 0.42 eV, or 39% of the largest."}, "log10_rates": {"about": "The common logarithm of (kT/h) exp(−E/kT), per second, with that migration barrier as E. The prefactor is assumed, and entropies and correlation are left out, so it may be off by a few powers of ten. It's for a defect that is already there.", "at_100_C": {"easiest direction": {"r²SCAN": -8.4, "PBEsol": -5.9, "RPBE": -4.9, "spread": 3.5}, "perfect crystal": {"r²SCAN": -1.6, "PBEsol": -1.0, "RPBE": 0.5, "spread": 2.1}}, "at_400_C": {"easiest direction": {"r²SCAN": 1.3, "PBEsol": 2.7, "RPBE": 3.3, "spread": 2.0}, "perfect crystal": {"r²SCAN": 5.1, "PBEsol": 5.4, "RPBE": 6.3, "spread": 1.2}}}}, "structures": {"of": "the Si vacancy, at the interface, relaxed in r²SCAN", "cell_A": [[8.7644, 0.0, 0.0], [0.0, 8.7644, 0.0], [0.3739, -0.2169, 22.9423]], "interface_at_z_A": 11.47, "symbols": "Co Co Co Co Co Co Co Co Ti N Ti N Ti N Ti N Ti N Ti N Ti N Ti N Ti N Si Si Si Si Si Si Si Si Co Co Co Co Co Co Co Co Co Co Co Co Co Co Co Co Co Co Co Co Co Co Co Co Co Co Co Co Co Co Co Co Co Co Co Co Co Co Co Co Ti N Ti N Ti N Ti N Ti N Ti N Ti N Ti N Ti N Ti N Ti N Ti N Ti N Ti N Ti N Ti N Ti N Ti N Ti N Ti N Ti N Ti N Ti N Ti N Ti N Ti N Ti N Si Si Si Si Si Si Si Si Si Si Si Si Si Si Si Si Si Si Si Si Si Si Si Si Si Si Si Si Si Si Si Si Si Si Si Si Si Si Si", "lowest_form_A": [[0.65, 1.55, 21.66], [0.42, 5.92, 21.17], [5.05, 1.56, 21.61], [5.1, 5.92, 21.3], [1.95, 8.06, 22.34], [1.91, 3.78, 22.34], [6.36, 8.09, 22.39], [6.33, 3.73, 22.41], [1.51, 1.5, 19.15], [8.78, 0.05, 19.06], [1.55, 7.34, 19.14], [8.83, 5.88, 19.2], [1.54, 4.4, 19.21], [8.79, 2.94, 19.04], [7.35, 1.5, 19.69], [5.92, 0.06, 19.01], [7.33, 7.34, 19.23], [5.85, 5.88, 19.28], [7.34, 4.4, 19.21], [5.94, 2.94, 19.01], [4.46, 1.49, 19.3], [2.97, 0.06, 19.06], [4.41, 7.34, 19.05], [2.96, 5.87, 19.04], [4.43, 4.42, 19.06], [2.96, 2.93, 19.07], [8.55, 8.21, 21.55], [8.51, 3.62, 21.56], [4.18, 8.14, 21.56], [4.16, 3.7, 21.56], [2.82, 1.48, 22.14], [2.77, 5.88, 22.1], [7.2, 1.49, 22.33], [7.16, 5.87, 22.26], [8.13, 7.36, 0.69], [8.11, 3.03, 0.8], [3.72, 7.35, 0.69], [3.7, 3.01, 0.75], [2.46, 0.79, 1.65], [2.45, 5.19, 1.62], [6.85, 0.8, 1.65], [6.83, 5.2, 1.64], [0.24, 1.72, 2.94], [0.24, 6.12, 2.92], [4.62, 1.72, 2.93], [4.61, 6.11, 2.91], [1.51, 8.3, 3.85], [1.5, 3.92, 3.85], [5.88, 8.3, 3.84], [5.87, 3.93, 3.85], [8.06, 7.38, 5.13], [8.05, 3.0, 5.12], [3.68, 7.38, 5.14], [3.67, 3.0, 5.13], [2.39, 0.81, 6.07], [2.4, 5.21, 6.05], [6.77, 0.8, 6.05], [6.78, 5.21, 6.04], [0.19, 1.72, 7.31], [0.2, 6.12, 7.34], [4.57, 1.73, 7.34], [4.58, 6.12, 7.35], [1.47, 8.3, 8.28], [1.45, 3.9, 8.19], [5.84, 8.31, 8.3], [5.82, 3.98, 8.19], [8.09, 7.35, 9.59], [7.97, 2.97, 9.4], [3.63, 7.35, 9.56], [3.58, 2.96, 9.57], [2.18, 0.81, 10.53], [2.22, 5.08, 10.5], [6.78, 0.92, 10.53], [6.79, 5.03, 10.5], [5.93, 5.92, 12.68], [4.47, 4.4, 12.77], [5.99, 2.95, 12.7], [4.47, 1.5, 12.76], [5.92, -0.03, 12.68], [4.44, 7.32, 12.75], [3.05, 5.87, 12.65], [1.58, 4.37, 12.36], [3.09, 2.95, 12.09], [1.6, 1.52, 12.35], [3.06, 0.02, 12.67], [1.55, 7.31, 12.74], [8.86, 5.87, 12.24], [7.43, 4.42, 12.51], [8.87, 2.94, 11.78], [7.42, 1.47, 12.48], [8.86, 0.02, 12.33], [7.45, 7.32, 12.82], [4.44, 4.38, 14.81], [2.99, 2.95, 14.81], [4.44, 1.52, 14.78], [2.98, 0.04, 14.77], [4.47, 7.34, 14.84], [2.98, 5.86, 14.78], [1.52, 4.38, 14.81], [8.86, 2.95, 14.79], [1.53, 1.53, 14.82], [8.86, 0.05, 14.74], [1.51, 7.33, 14.8], [8.86, 5.86, 14.83], [7.44, 4.4, 14.79], [5.94, 2.95, 14.78], [7.44, 1.5, 14.73], [5.95, 0.04, 14.79], [7.43, 7.33, 14.8], [5.94, 5.86, 14.82], [3.0, 2.95, 16.99], [1.52, 1.49, 16.94], [3.0, 0.04, 16.95], [1.52, 7.34, 17.01], [2.96, 5.87, 16.94], [1.52, 4.4, 16.99], [8.8, 2.95, 16.99], [7.38, 1.49, 16.87], [8.8, 0.03, 17.01], [7.37, 7.33, 17.03], [8.83, 5.87, 17.04], [7.37, 4.42, 17.0], [5.93, 2.92, 16.95], [4.45, 1.5, 16.98], [5.93, 0.06, 16.96], [4.46, 7.34, 16.98], [5.92, 5.87, 16.96], [4.45, 4.41, 16.97], [0.25, 0.84, 0.8], [0.21, 5.24, 0.74], [4.6, 0.84, 0.79], [4.58, 5.25, 0.73], [1.58, 7.41, 1.55], [1.57, 3.04, 1.57], [5.96, 7.42, 1.57], [5.94, 3.05, 1.59], [8.14, 8.24, 2.98], [8.13, 3.88, 2.99], [3.75, 8.24, 2.97], [3.74, 3.87, 2.98], [2.37, 1.67, 3.8], [2.38, 6.06, 3.78], [6.75, 1.67, 3.8], [6.75, 6.06, 3.79], [0.16, 0.85, 5.18], [0.17, 5.25, 5.18], [4.54, 0.85, 5.19], [4.54, 5.24, 5.19], [1.54, 7.44, 6.02], [1.53, 3.05, 5.99], [5.9, 7.43, 6.01], [5.9, 3.05, 5.99], [8.09, 8.24, 7.42], [8.09, 3.88, 7.34], [3.7, 8.27, 7.44], [3.67, 3.87, 7.41], [2.28, 1.7, 8.28], [2.32, 6.02, 8.25], [6.69, 1.66, 8.17], [6.73, 6.07, 8.23], [0.12, 0.91, 9.6], [0.12, 5.13, 9.57], [4.45, 0.82, 9.8], [4.46, 5.2, 9.76], [1.52, 7.35, 10.45], [5.92, 7.36, 10.37], [5.75, 2.95, 10.15]], "top_of_the_easiest_route_A": [[0.65, 1.55, 21.66], [0.42, 5.92, 21.17], [5.05, 1.56, 21.61], [5.1, 5.92, 21.3], [1.95, 8.06, 22.34], [1.91, 3.78, 22.34], [6.36, 8.09, 22.39], [6.33, 3.73, 22.41], [1.51, 1.5, 19.15], [8.78, 0.05, 19.06], [1.55, 7.34, 19.14], [8.83, 5.88, 19.2], [1.54, 4.4, 19.21], [8.79, 2.94, 19.04], [7.35, 1.5, 19.69], [5.92, 0.06, 19.01], [7.33, 7.34, 19.23], [5.85, 5.88, 19.28], [7.34, 4.4, 19.21], [5.94, 2.94, 19.01], [4.46, 1.49, 19.3], [2.97, 0.06, 19.06], [4.41, 7.34, 19.05], [2.96, 5.87, 19.04], [4.43, 4.42, 19.06], [2.96, 2.93, 19.07], [8.55, 8.21, 21.55], [8.51, 3.62, 21.56], [4.18, 8.14, 21.56], [4.16, 3.7, 21.56], [2.82, 1.48, 22.14], [2.77, 5.88, 22.1], [7.2, 1.49, 22.33], [7.16, 5.87, 22.26], [8.14, 7.35, 0.69], [8.13, 3.03, 0.79], [3.74, 7.35, 0.69], [3.72, 3.01, 0.74], [2.48, 0.79, 1.64], [2.47, 5.19, 1.61], [6.86, 0.79, 1.65], [6.85, 5.2, 1.63], [0.27, 1.71, 2.92], [0.27, 6.11, 2.9], [4.65, 1.71, 2.92], [4.65, 6.11, 2.9], [1.54, 8.29, 3.83], [1.54, 3.92, 3.82], [5.92, 8.28, 3.86], [5.9, 3.92, 3.83], [8.1, 7.38, 5.13], [8.1, 2.98, 5.08], [3.73, 7.38, 5.13], [3.73, 3.0, 5.12], [2.45, 0.8, 6.03], [2.45, 5.19, 6.01], [6.82, 0.79, 6.06], [6.83, 5.21, 5.99], [0.24, 1.71, 7.28], [0.3, 6.12, 7.25], [4.63, 1.76, 7.32], [4.58, 6.11, 7.37], [1.52, 8.3, 8.25], [1.48, 3.95, 8.14], [5.87, 8.38, 8.31], [5.96, 4.0, 8.24], [8.14, 7.46, 9.63], [8.05, 3.02, 9.4], [3.69, 7.37, 9.56], [3.59, 2.95, 9.49], [2.22, 0.83, 10.49], [2.38, 5.11, 10.45], [6.8, 0.91, 10.53], [6.71, 4.86, 10.72], [5.87, 5.93, 12.73], [4.43, 4.41, 12.81], [5.9, 2.94, 12.71], [4.44, 1.49, 12.76], [5.89, -0.03, 12.68], [4.42, 7.33, 12.77], [3.02, 5.88, 12.64], [1.53, 4.44, 12.54], [3.04, 2.96, 12.34], [1.55, 1.45, 12.53], [3.03, 0.0, 12.7], [1.52, 7.34, 12.76], [8.82, 5.92, 12.5], [7.35, 4.45, 12.56], [8.82, 2.97, 12.57], [7.36, 1.45, 12.5], [8.82, 0.01, 12.3], [7.41, 7.34, 12.83], [4.42, 4.4, 14.85], [2.97, 2.95, 14.77], [4.43, 1.51, 14.8], [2.97, 0.04, 14.8], [4.44, 7.34, 14.88], [2.97, 5.87, 14.8], [1.52, 4.39, 14.74], [8.83, 2.95, 14.72], [1.51, 1.5, 14.75], [8.84, 0.04, 14.78], [1.49, 7.34, 14.84], [8.83, 5.86, 14.8], [7.39, 4.41, 14.75], [5.92, 2.95, 14.79], [7.4, 1.48, 14.73], [5.92, 0.04, 14.8], [7.39, 7.34, 14.83], [5.92, 5.87, 14.85], [2.98, 2.95, 17.0], [1.5, 1.49, 16.95], [2.98, 0.04, 16.96], [1.5, 7.34, 17.02], [2.95, 5.86, 16.96], [1.5, 4.41, 17.0], [8.8, 2.95, 16.95], [7.37, 1.5, 16.88], [8.79, 0.04, 17.02], [7.36, 7.33, 17.04], [8.82, 5.87, 17.05], [7.36, 4.42, 16.99], [5.92, 2.93, 16.96], [4.44, 1.5, 16.98], [5.92, 0.07, 16.98], [4.44, 7.34, 16.99], [5.91, 5.87, 16.99], [4.44, 4.41, 16.98], [0.26, 0.84, 0.79], [0.22, 5.25, 0.74], [4.61, 0.84, 0.79], [4.6, 5.25, 0.72], [1.61, 7.41, 1.54], [1.59, 3.04, 1.56], [5.98, 7.42, 1.57], [5.96, 3.05, 1.59], [8.16, 8.24, 2.97], [8.16, 3.88, 2.97], [3.79, 8.24, 2.97], [3.78, 3.87, 2.97], [2.41, 1.67, 3.78], [2.42, 6.06, 3.77], [6.78, 1.66, 3.79], [6.78, 6.06, 3.79], [0.2, 0.83, 5.16], [0.21, 5.25, 5.14], [4.6, 0.84, 5.19], [4.61, 5.25, 5.2], [1.6, 7.44, 5.99], [1.59, 3.04, 5.96], [5.98, 7.39, 6.1], [5.95, 3.08, 5.99], [8.08, 8.17, 7.45], [8.15, 3.83, 7.21], [3.76, 8.25, 7.42], [3.77, 3.91, 7.39], [2.37, 1.65, 8.15], [2.36, 6.04, 8.24], [6.76, 1.68, 8.17], [7.9, 5.34, 8.98], [0.14, 0.87, 9.56], [4.49, 0.8, 9.79], [4.56, 5.22, 9.71], [1.54, 7.29, 10.4], [1.4, 3.0, 10.12], [6.0, 7.27, 10.29], [5.76, 2.91, 10.16]]}, "notes_on_the_results": {"doubts": ["For the Si vacancy, at the interface: in r²SCAN, the cell without the defect is magnetic, which may be an artefact.", "For the Si vacancy, at the interface: the final single point at its lowest form is magnetic, which lowers it by 0.23 eV in r²SCAN, and it wasn't relaxed in that state.", "For the Si vacancy, at the interface: the final single point at its highest point along [100] is magnetic, which lowers it by 0.28 eV in r²SCAN, and it wasn't relaxed in that state.", "For the Si vacancy, at the interface: the final single point at its highest point along [010] is magnetic, which lowers it by 0.28 eV in r²SCAN, and it wasn't relaxed in that state.", "For the Si vacancy, in the perfect crystal: the final single point at its lowest form is magnetic, which lowers it by 0.19 eV in r²SCAN, and it wasn't relaxed in that state.", "For the Si vacancy, in the perfect crystal: the final single point at its highest point in any direction is magnetic, which lowers it by 0.16 eV in r²SCAN, and it wasn't relaxed in that state.", "r²SCAN gives CoSi moments here that are probably that functional's error, and which have moved its values at such interfaces by up to about 30%. So the other methods are the better guide."]}, "run_times": ["search for forms and paths on the learned potential PET-MAD (167 atoms): 9,681 s on 16 vCPUs (AMD EPYC).", "r²SCAN relaxations of forms, paths and saddles in the DFT code, 27 runs (127 to 167 atoms): 252 to 5,718 s each on 8 vCPUs (AMD EPYC, Intel Xeon).", "search for forms and paths on the learned potential PET-MAD, 9 runs (127 to 167 atoms): 2 to 2,018 s each on 8 vCPUs (AMD EPYC, Intel Xeon).", "r²SCAN single point, with a search for lower electronic states, in the DFT code, 15 runs (167 atoms): 4,584 to 9,716 s each on 16 vCPUs (AMD EPYC, AMD EPYC 9755, Intel Xeon 6975P-C, Intel Xeon Platinum 8259CL, Intel Xeon Platinum 8488C).", "PBEsol stresses of the perfect crystal, for its lattice, in the DFT code (8 atoms): 11 s on 16 vCPUs (AMD EPYC).", "PBEsol single point, with a search for lower electronic states, in the DFT code, 4 runs (167 atoms): 396 to 780 s each on 16 vCPUs (AMD EPYC, Intel Xeon).", "RPBE stresses of the perfect crystal, for its lattice, in the DFT code (8 atoms): 11 s on 16 vCPUs (AMD EPYC).", "RPBE single point, with a search for lower electronic states, in the DFT code, 4 runs (167 atoms): 607 to 868 s each on 16 vCPUs (AMD EPYC, Intel Xeon).", "r²SCAN single point, with a search for lower electronic states, in the DFT code, 10 runs (127 to 168 atoms): 32 to 214 s each on one H200.", "PBEsol single point, with a search for lower electronic states, in the DFT code, 4 runs (127 to 168 atoms): 23 to 27 s each on one H200.", "RPBE single point, with a search for lower electronic states, in the DFT code, 4 runs (127 to 168 atoms): 22 to 32 s each on one H200."]}